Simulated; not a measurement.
{"reaction": "HfI4 + SiH2Cl2 → HfHI3 + SiHCl2I", "what": "Exchange of ligands in the gas: I on Hf changes places with H on the Si of SiH2Cl2.", "about": "One reaction of two uncharged molecules in the gas. The first is a precursor for atomic layer or chemical vapour deposition, a fragment of one or the product of its earlier exchanges, and the other a co-reactant, etchant, by-product or radical that it may meet. Such reactions run where doses overlap, and are only analogues of those on a surface. The reaction was listed by rule, so the same pair may react faster in another way, and its molecules may never have been made. Each is taken as a monomer, though some, such as BH3 and many of Al's, dimerise. Formulas show which atoms are joined, and no multiple bonds.", "method": {"program": "PySCF 2.15.1, in Gaussian basis sets with density fitting. Elements beyond Kr have scalar-relativistic core potentials, and lighter ones no relativity.", "search": "The learned potential OrbMol-v2 searched each molecule's shapes, conformers and spins. It sought the path from random guesses with the bonds half made, and by drawing the free molecules together, and followed each saddle down on both sides. Isomers of one complex are taken to interconvert freely.", "structures": "The lowest few forms of each molecule and the lowest path's saddles were relaxed in ωB97X-D3(BJ), in def2-TZVP with def2-SVP on C and H. So were that path's intermediates, and the reactants' complex and the deepest one where the potential binds them by over 34 kJ/mol, in one whole spin. That functional also gave the harmonic vibrations (by finite differences), the dipoles, the Mayer bond orders and the Hirshfeld charges, whose free atoms are spherical, spin-restricted Hartree–Fock ones.", "energies": "Single points on those structures in def2-TZVPD, with no counterpoise correction. ωB97M-V is the main method, and each molecule has the spin that is lowest in it. Open shells are unrestricted, and so is a singlet saddle, pair's complex or molecule with a partly filled d shell, where ωB97X-D3(BJ) finds that lower. Those states were tested for stability only in that functional, from which the others start. The d⁰ molecules of Cr, Ru and Os were tested too, unless a doubt says otherwise, but are taken as open shells only where all four functionals prefer that by 8 kJ/mol or more, since exact exchange favours it. Other singlet molecules are restricted and untested. r²SCAN has no exact exchange, and usually puts barriers too low. Spin–orbit coupling is left out, but for the levels of free O, OH and halogen atoms, which are from separate first-order PBE0 runs in our DFT code.", "CCSD(T)": "On restricted Hartree–Fock orbitals with a frozen core, in def2-TZVPP, plus MP2's change on going to def2-QZVPP. It isn't extrapolated to a complete basis. Transition metals' outer s and p shells, and the d shells of Ga to Br and In to I, are correlated in these valence bases with no counterpoise correction, which overbinds their saddles and complexes (by up to 26 kJ/mol, or 39%, in a few tests in MP2).", "thermal_terms": "Ideal gases at 1 bar, of rigid rotors with unscaled harmonic vibrations, each in one conformer. The entropy of modes under about 100 cm⁻¹ is damped by Grimme's formula. All the methods share these terms.", "rates": "Transition-state theory from the free reactants over each saddle, with Eckart's tunnelling. That is in series with their meeting, as hard spheres 5 Å across, and with the products' parting, by detailed balance with such a meeting (or for a single product, with its falling apart at kT/h). They're forward rates, in the limit of high pressure, with any complex in a steady state. An error of 10 kJ/mol changes one eightfold at 300 °C. The shared entropies' error can be tenfold too, and isn't in the spread."}, "known_errors": ["Against measurements on small molecules, ωB97M-V missed three of our five marks. Its reaction enthalpies are off by 7 kJ/mol on average (8%) in 27 cases with no transition metal, which passed, and by 20 (24%) in 14 with one, which missed. Its 16 rates of abstraction are off threefold on average, which passed. Its 12 other rates are off twentyfold, and their changes between like cases by 106%, which missed. The worst are its only two of transition metals: Ti(NMe2)4 with NH3 is ten million times too slow, for no known reason, and Fe(CO)4 with H2, which changes spin, 20,000 times too fast. Its 20 activation energies are off by 7 kJ/mol (42%), which missed. In that order CCSD(T), which lacks that Ti case, is off by 6%, 16%, elevenfold, eightfold and 21%. Four more cases have no calculated rate. Nearly all the rates are of silanes and germanes, and none is of Mo, W, Ru, Rh or Ir, nor of an exchange between centres, a silylation, an addition to an oxo or a transfer of O.", "In 47 random cases with a rate, most of them small, a separate search from other random starts gave one over ten times higher in 1 (2%), by 300,000 times, and over ten times lower in 2.", "DFT refines only the potential's lowest saddle for a stage, unless that fails. "], "molecules": {"HfI4": {"spin": "singlet", "reacting_bonds": ["Hf–I 2.64 Å, order 1.26"], "charges_e": ["Hf +0.39"], "dipole_D": 0.0, "symmetry_number": 12}, "SiH2Cl2": {"spin": "singlet", "reacting_bonds": ["Si–H 1.47 Å, order 0.94"], "charges_e": ["Si +0.35"], "dipole_D": 1.23, "symmetry_number": 2}, "HfHI3": {"spin": "singlet", "reacting_bonds": ["Hf–H 1.82 Å, order 0.99"], "charges_e": ["Hf +0.46"], "dipole_D": 0.49, "symmetry_number": 3}, "SiHCl2I": {"spin": "singlet", "reacting_bonds": ["Si–I 2.40 Å, order 1.21"], "charges_e": ["Si +0.30"], "dipole_D": 0.76, "symmetry_number": 1}}, "reaction_enthalpy_at_298_K_kJ_mol": {"ωB97M-V": 108.9, "PW6B95-D3(BJ)": 118.4, "PBE0-D3(BJ)": 114.6, "r²SCAN-D4": 115.8, "CCSD(T)": 121.8, "range": "12.9 kJ/mol, 11% of their mean size", "signs": "agree"}, "of_which_zero_point_kJ_mol": -4.3, "reaction_entropy_at_298_K_J_mol_K": 28.1, "ωB97M-V_reaction_free_energy_at_1_bar_kJ_mol": {"100 °C": 97.8, "200 °C": 94.1, "300 °C": 90.2, "400 °C": 86.1}, "paths": [{"whole_spin": "singlet", "tries": 192, "path": "The lowest found. A lower one may exist.", "stages": [{"saddle_between": "the reactants' complex and the products' complex, by descents in DFT", "imaginary_mode_cm-1": "111i", "enthalpy_over_the_free_reactants_at_298_K_kJ_mol": {"ωB97M-V": 98.9, "PW6B95-D3(BJ)": 81.2, "PBE0-D3(BJ)": 85.9, "r²SCAN-D4": 101.6, "CCSD(T)": 99.2, "range": "20.4 kJ/mol, 22% of their mean size", "signs": "agree"}, "of_which_zero_point_kJ_mol": 3.2, "entropy_at_298_K_J_mol_K": -174.1, "parting": ["Hf–I 2.86 Å, order 0.63", "Si–H 1.58 Å, order 0.58"], "forming": ["Hf–H 2.00 Å, order 0.31", "Si–I 2.67 Å, order 0.73"], "other_bonds_between_the_two": ["Hf–Si 2.99 Å, order 0.20", "Hf–Cl 2.76 Å, order 0.32"], "charge_on_the_first_reactants_atoms_e": -0.04, "structure_Å": "Hf 0.00 0.00 0.00; I 0.82 0.59 2.45; I -2.43 -0.94 0.59; I 1.44 -2.08 -0.80; I 1.62 2.07 -1.13; Cl -0.46 3.38 -3.43; Si -0.96 2.16 -1.83; H -2.34 2.67 -1.65; H -1.05 1.67 -0.33; Cl -0.99 0.21 -2.57"}]}], "rates": {"°C": [100, 200, 300, 400], "log10_rate_constant_cm3_per_molecule_and_s": {"ωB97M-V": [-29.4, -26.4, -24.3, -22.9], "PW6B95-D3(BJ)": [-26.9, -24.4, -22.7, -21.5], "PBE0-D3(BJ)": [-27.6, -24.9, -23.2, -21.9], "r²SCAN-D4": [-29.8, -26.7, -24.6, -23.1], "CCSD(T)": [-29.5, -26.4, -24.4, -22.9], "range": [2.9, 2.3, 1.9, 1.6]}, "ωB97M-V_log10_chance_per_collision": [-19.8, -16.8, -14.8, -13.4], "ωB97M-V_limited_at_300_°C_by": "a saddle", "ωB97M-V_tunnelling_factor_at_the_highest_saddle": [1.0, 1.0, 1.0, 1.0]}, "run_times": ["search over shapes, conformers and spins, with the learned potential OrbMol-v2, 4 runs (5 atoms): 11 to 17 s each on 4 vCPUs (AMD EPYC, Intel Xeon).", "ωB97X-D3(BJ) relaxations and vibrations, and single points in four functionals, in PySCF, 3 runs (5 atoms): 113 to 308 s each on 8 vCPUs (AMD EPYC).", "ωB97X-D3(BJ) relaxations and vibrations, and single points in four functionals, in PySCF (5 atoms): 66 s on 4 vCPUs (AMD EPYC).", "search for a reaction's path, with the learned potential OrbMol-v2, 2 runs (10 atoms): 167 to 328 s each on 16 vCPUs (AMD EPYC).", "ωB97X-D3(BJ) saddle search and vibrations, and single points in four functionals, in PySCF (10 atoms): 3,688 s on 16 vCPUs (AMD EPYC).", "CCSD(T) in a triple-zeta basis, and MP2 in that and a quadruple-zeta one, in PySCF (10 atoms): 7,114 s on 32 vCPUs (AMD EPYC).", "CCSD(T) in a triple-zeta basis, and MP2 in that and a quadruple-zeta one, in PySCF, 2 runs (5 atoms): 740 to 1,367 s each on 16 vCPUs (AMD EPYC).", "CCSD(T) in a triple-zeta basis, and MP2 in that and a quadruple-zeta one, in PySCF (5 atoms): 63 s on 4 vCPUs (AMD EPYC).", "CCSD(T) in a triple-zeta basis, and MP2 in that and a quadruple-zeta one, in PySCF (5 atoms): 155 s on 8 vCPUs (AMD EPYC)."]}